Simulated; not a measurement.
{"series": "Core-level shifts of F in rutile SnO₂", "what_changes": "its site, its partner and the charge", "about": "These values are gathered from the members' own records, and the series may have further members that aren't given here. A pair of members is compared in the methods that have both. The methods disagree on it if two put it in opposite orders, each by more than any stated margin, and it's otherwise too close to tell if one is within that margin. Signs are counted likewise. A percentage is null where the mean size is within the margin. Agreement between methods doesn't show that they're right.", "quantities": [{"quantity": "its F 1s shift, against the line of F_O(+1) in the same crystal, in eV", "methods_and_checks": ["Each is a ΔSCF shift in VASP, with a whole core hole, on r²SCAN's structure in a cell of 120 sites, and is positive for a higher binding energy. A small v is a vacancy. This method missed its lab check: r²SCAN's shifts of hosts' atoms were a mean 56% off those measured for the same bonds at surfaces, at interfaces and in films, mostly too large at charged defects and too small at neutral ones, and its shifts of guests were 89% off. That of Si–H in silicon had the wrong sign, and no metal's line was checked."], "members": [{"member": "Al_Sn–F_O(0)", "note": "The F has 2 Sn at 2.17 Å, 1 Al at 2.25 Å and 5 O at 2.62 to 2.80 Å.", "r²SCAN": -0.86, "HSE06": -0.88, "PBEsol": -0.79}, {"member": "F_O–Ga_Sn(0)", "note": "The F has 2 Sn at 2.14 to 2.16 Å, 1 Ga at 2.29 Å and 1 O at 2.59 Å.", "r²SCAN": -0.82, "HSE06": -0.83, "PBEsol": -0.77}, {"member": "F_O–In_Sn(0)", "note": "The F has 2 Sn at 2.15 to 2.16 Å, 1 In at 2.29 Å and 1 O at 2.67 Å.", "r²SCAN": -0.57, "HSE06": -0.57, "PBEsol": -0.54}, {"member": "F_O–N_O(0)", "note": "The F has 3 Sn at 2.11 to 2.27 Å and 1 N at 2.68 Å.", "r²SCAN": -0.71, "HSE06": -0.72, "PBEsol": -0.67}, {"member": "F_O–Zn_Sn(-1)", "note": "The F has 2 Sn at 2.10 to 2.13 Å, 1 Zn at 2.37 Å and 1 O at 2.67 Å.", "r²SCAN": -1.3, "HSE06": -1.3, "PBEsol": -1.22}, {"member": "F_O–v_O(+1)", "note": "The F has 3 Sn at 2.07 to 2.27 Å.", "r²SCAN": -0.64, "HSE06": -0.67, "PBEsol": -0.54}, {"member": "F_O–v_Sn(-3)", "note": "The F has 2 Sn at 2.04 to 2.08 Å.", "r²SCAN": -2.27, "HSE06": -2.29, "PBEsol": -2.13}], "agreement": {"margin": 0.1, "all methods": {"on_each_member's_sign": {"agree": 7, "disagree": 0}, "on_each_pair's_order": {"agree": 17, "disagree": 0, "too_close_to_tell": 4}}, "HSE06 against r²SCAN": {"on_each_member's_sign": {"agree": 7, "disagree": 0}, "on_each_pair's_order": {"agree": 18, "disagree": 0, "too_close_to_tell": 3}, "mean_difference": -0.0129, "mean_absolute_difference_as_percent_of_the_mean_size": 1.3, "mean_absolute_difference_in_changes_between_members_as_percent_of_their_mean_size": 2.1}, "PBEsol against r²SCAN": {"on_each_member's_sign": {"agree": 7, "disagree": 0}, "on_each_pair's_order": {"agree": 17, "disagree": 0, "too_close_to_tell": 4}, "mean_difference": 0.0729, "mean_absolute_difference_as_percent_of_the_mean_size": 7.1, "mean_absolute_difference_in_changes_between_members_as_percent_of_their_mean_size": 7.3}}}]}